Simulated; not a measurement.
{"formula": "Nb3V2Si3", "space_group": "P6_3/mcm", "property": "orbital make-up of the electronic states", "method": {"name": "r²SCAN, with Löwdin's projections of the states", "program": "our DFT code", "known_error": "In our tests on 61 crystals, our DFT code and VASP agreed within 0.05 eV on a centre and 1 point on a share nine times in ten, but another choice of orbitals often changes a share by 10 to 60% of itself, and typically moves a centre by 0.1 eV, or by 0.3 for an early metal's d and 0.7 for a metal's p."}, "notes": ["Our DFT code projects the states on free atoms' orbitals, made orthogonal by Löwdin's method, and our own script averages over energy, so counts and shares are approximate.", "A shell's centre is the mean energy of the middle 80% of its filled states, over all its element's atoms, and its marks are the means around their 10% and 90% points. Its count includes its share of the bonds, so a formally empty shell has one too.", "Energies are from the Fermi level, and states are counted down to −17 eV. A shell may have gaps between its marks, so its centre is a mean and needn't be a level. Weight in a distant band can pull a mark far out, and the centre too.", "Densities of states are of both spins, and are converged to about 5%, except beside narrow peaks and in dips. Those at the Fermi level are averaged over about 0.1 eV, so beside a steep edge they take in its tail.", "The rest of the states lies in shells that aren't named, such as most elements' outer s, or in no orbital, as between the atoms. Most metals' empty p shells aren't projected on, so their neighbours' counts and shares take in part of that weight."], "structure": {"cell": {"a": 7.385, "c": 4.983}, "sites": [["Nb", "6g", 0.2462, 0, 0.25], ["V", "4d", "1/3", "2/3", 0], ["Si", "6g", 0.5973, 0, 0.25]], "relaxed_in": "r²SCAN", "starting_structure": "a guess, made by putting other elements into another crystal's structure, and relaxing or resizing it with learned potentials"}, "values": {"filled_shells": {"Nb 4d": {"electrons_per_atom": 4.4, "centre_eV": -2.37, "lower_mark_eV": -5.9, "upper_mark_eV": -0.3}, "V 3d": {"electrons_per_atom": 4.0, "centre_eV": -1.96, "lower_mark_eV": -4.7, "upper_mark_eV": -0.4}, "Si 3p": {"electrons_per_atom": 2.9, "centre_eV": -3.66, "lower_mark_eV": -6.3, "upper_mark_eV": -1.8}}, "states_at_the_fermi_level_per_eV_per_atom": 0.69, "mean_states_per_eV_per_atom_in_ranges_from_the_fermi_level": {"−1.5 to 0 eV": 0.63, "−0.3 to 0 eV": 0.9, "0 to 0.3 eV": 0.56, "0 to 1.5 eV": 0.75}, "shares_at_the_fermi_level_percent": {"Nb 4d": 67, "V 3d": 22, "Si 3p": 5, "the rest": 7}, "states_at_the_fermi_level_per_eV_per_atom_of_its_element": {"Nb 4d": 1.22, "V 3d": 0.61, "Si 3p": 0.087}}, "ground_state": {"method": "r²SCAN", "program": "our DFT code", "energy_above_hull_meV_per_atom": 20, "magnetic_order": "none"}, "notes_on_the_results": {"notes": ["Within 1.5 eV of the Fermi level the density of states, per eV and atom and averaged over about 0.1 eV, is highest (0.99) at +1.15 eV. Within 1.5 eV of the Fermi level it is lowest (0.38) at −0.90 eV."]}, "run_times": {"this_property": ["Our DFT code, r²SCAN single point with density of states (16 atoms, 252 k-points, 1,573-point k-mesh for the density of states): 19 s on 16 vCPUs (AMD EPYC)."]}}